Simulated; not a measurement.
{"material": "P6₃/mmc SrAgP(0001) on Fm-3m CaF₂(111)", "family": "junctions of semiconductors and insulators", "design": {"substrate": "CaF2", "film": "SrAgP", "fit": 1}, "method": "One abrupt interface between two stoichiometric slabs in vacuum, at 0 K, with the film strained to the substrate. Indices are on the axes of each space group's standard setting. Each crystal was relaxed beforehand in r²SCAN+rVV10 in VASP. The learned potential PET-MAD ranked its faces and endings, and with D3 chose the arrangement, and but for magnetic metals and some other magnets set the film's thinning and inner displacements and each slab's far face, which DFT holds as they are. r²SCAN+rVV10 in our DFT code (PAW, 480 eV, dipole correction) relaxed up to 6 Å on each side of the interface, and the same atoms of each slab alone, for up to three pairs of endings. The values are those of the pair with the highest work of separation less the cost of its two cuts, which is the potential's less what the bare slabs gain in DFT. Band edges are those of the unstrained bulk crystals in HSE06, plus any spin–orbit shift from r²SCAN in VASP, lined up by the atoms' potentials in each slab's middle, and followed to the interface along any field there.", "check_against_measurements": {"summary": "The valence offsets were compared with published measurements on 103 pairs, whatever face was measured, and the conduction offsets on 40, many of them derived from measured gaps. They were 0.91 and 0.93 eV off (root mean square). Half of the valence offsets were within 0.38 eV, but 19 missed by over 1 eV, and the worst by 3.9 eV. Sorted afterwards, those with a face that is said to be made neutral by a partly filled plane, or with a warning of a field, did no better than predicting no change, and those with a gap of over 6 eV were about 1.2 eV off. The work and the dipole are unchecked. About a fifth of the library was added after this comparison: most of its magnets, ordered alloys and semimetals, every crystal of over 24 atoms, and those with Pr, Nd or a noble gas.", "properties": {"valence offset": {"bar": "missed, with a mean error in a change of 0.92 eV, against a bar of 0.35 and 1.76 for predicting no change", "least_change_taken_as_resolved": "0.95 eV"}, "conduction offset": {"bar": "missed, with a mean error in a change of 0.70 eV, against a bar of 0.35 and 1.42 for predicting no change", "least_change_taken_as_resolved": "0.95 eV"}}}, "known_limit": "Our DFT code often warns that a k-mesh, which is shifted off Γ, lacks the crystal's symmetry. For 107 bulk crystals with that warning, the HSE06 gaps were within 0.1 eV of VASP's. Its effect on the slabs is untested.", "warnings": ["Nothing tests how far the two crystals would react in time, or whether this interface could be grown. Other faces, endings or oxygen contents can give very different values."], "caution": "Some of these results are doubtful; see the notes after them.", "substrate": {"formula": "CaF2", "space_group": "Fm-3m", "lattice_lengths_A": [5.427, 5.427, 5.427], "face": "(111)", "cells_in_the_ending": 1, "outer_planes_before_relaxing": "F, Ca at 0.8 Å, F at 1.6 Å", "on_the_relaxed_bare_face": "each element's outermost atom lies at a depth of 0.0 Å for F and 0.8 Å for Ca", "hse06_gap_eV": 9.49, "r2scan_rvv10_gap_without_spin_orbit_coupling_eV": 7.94, "spin_orbit_coupling_included": false, "bare_ionisation_energy_eV": 9.65, "bare_electron_affinity_eV": 0.16}, "film": {"formula": "SrAgP", "space_group": "P6_3/mmc", "lattice_lengths_A": [4.394, 4.394, 8.251], "face": "(0001)", "cells_in_the_ending": 2, "outer_planes_before_relaxing": "Sr, Ag₂P₂ at 2.1 Å", "on_the_relaxed_bare_face": "each element's outermost atom lies at a depth of 0.0 Å for Sr, 1.4 Å for Ag and 1.5 Å for P", "note": "The lattice lengths are the unstrained crystal's, and the bare levels the strained film's.", "hse06_gap_eV": 0.94, "r2scan_rvv10_gap_without_spin_orbit_coupling_eV": 0.6, "spin_orbit_coupling_included": true, "bare_ionisation_energy_eV": 1.26, "bare_electron_affinity_eV": 0.32}, "fit": "6 cells of SrAgP(0001) on 8 of CaF₂(111), with [01-10] along [10-1], in 102.0 Å² and 252 atoms; the film is strained by +0.8% and +0.8% in the plane and −0.7% along its normal", "values": {"valence_offset_eV": 8.7, "conduction_offset_eV": 0.15, "work_of_separation_J_per_m2": 0.34, "shortest_distance_across_A": 2.47, "interface_dipole_eV": 0.31, "alignment": "staggered (type II), with the lower conduction edge in CaF₂ and the higher valence edge in SrAgP"}, "standard_errors": {"valence_offset_eV": 0.2, "conduction_offset_eV": 0.2, "interface_dipole_eV": 0.2}, "definitions": {"valence_offset_eV": "The film's valence edge less the substrate's.", "conduction_offset_eV": "The film's conduction edge less the substrate's.", "work_of_separation_J_per_m2": "The energy to part the interface into two relaxed slabs, with the film still strained.", "shortest_distance_across_A": "The shortest distance between an atom of the substrate and one of the film.", "interface_dipole_eV": "How far joining raises the film's levels against the substrate's, from where a common vacuum level puts them.", "standard_errors": "Rough allowances for tied endings, a field in a slab, charge in r²SCAN's bands or a semimetal's gap on the k-mesh. They aren't statistical, and leave out the method's own error."}, "search": ["the learned potential PET-MAD, with D3's dispersion, relaxed 32 placings of 2 pairs of endings, and has a work of separation of 0.85 J/m² for this one", "CaF₂ ends, before relaxing and in one cell of its face, in F, Ca at 0.8 Å, F at 1.6 Å", "SrAgP(0001) is made neutral by a partly filled outer plane, and ends, before relaxing and in 2 cells of its face, in Sr, Ag₂P₂ at 2.1 Å"], "other_endings": ["in the same DFT with SrAgP ending in AgP, Sr₂ at 2.1 Å, which ranks 0.21 J/m² behind: valence offset +5.42 eV, conduction offset −3.13 eV, dipole +0.31 eV and work of separation 0.24 J/m², with a bare ionisation energy of 4.55 eV for SrAgP and Ag–F nearest across (its joined cell's furthest atom, of Ag, moved 0.52 Å)"], "bonding": "shortest distance across 2.47 Å (Sr–F, the film's atom first); contacts within 1.17 times their covalent radii and 0.7 Å of both atoms' shortest: Sr–F 3.9 per nm² at 2.47–2.84 Å", "structure": {"cell_A": [[7.675, 0.0, 0.0], [0.0, 13.293, 0.0], [0.0, 0.0, 57.6]], "symbols": "F Ca F F Ca F F Ca F F Ca F F Ca F F Ca F F Ca F F Ca F F Ca F F Ca F F Ca F F Ca F F Ca F F Ca F F Ca F F Ca F F Ca F F Ca F F Ca F F Ca F F Ca F F Ca F F Ca F F Ca F F Ca F F Ca F F Ca F F Ca F F Ca F F Ca F F Ca F F Ca F F Ca F F Ca F F Ca F F Ca F F Ca F F Ca F F Ca F F Ca F F Ca F F Ca F F Ca F F Ca F F Ca F F Ca F F Ca F F Ca F Sr Ag P Ag P Sr Sr Ag P Ag P Sr Sr Ag P Ag P Sr Sr Ag P Ag P Sr Sr Ag P Ag P Sr Sr Ag P Ag P Sr Sr Ag P Ag P Sr Sr Ag P Ag P Sr Sr Ag P Ag P Sr Sr Ag P Ag P Sr Sr Ag P Ag P Sr Sr Ag P Ag P Sr Sr Ag P Ag P Sr Sr Ag P Ag P Sr Sr Ag P Ag P Sr Sr Ag P Ag P Sr Sr Ag P Ag P Sr Sr Ag P Ag P Sr", "substrate_atoms": 144, "positions_from_the_learned_potential_A": [[0.0, 0.0, 7.07], [1.92, 1.11, 7.88], [0.0, 2.22, 8.67], [1.92, 1.11, 10.22], [7.67, 2.21, 11.0], [0.0, 13.29, 11.79], [0.0, 2.22, 13.36], [0.0, 0.0, 14.14], [1.92, 1.11, 14.93], [0.0, 0.0, 16.49], [1.92, 1.11, 17.28], [0.0, 2.22, 18.06], [1.93, 1.1, 19.69], [7.66, 2.23, 20.34], [0.03, 0.0, 21.2], [7.64, 2.3, 22.69], [7.67, 0.15, 23.42], [1.24, 1.46, 24.9], [3.84, 0.0, 7.07], [5.76, 1.11, 7.88], [3.84, 2.22, 8.67], [5.76, 1.11, 10.22], [3.83, 2.21, 11.0], [3.84, 13.29, 11.79], [3.84, 2.22, 13.36], [3.84, -0.0, 14.14], [5.76, 1.11, 14.93], [3.84, -0.0, 16.49], [5.76, 1.11, 17.28], [3.84, 2.22, 18.06], [5.75, 1.1, 19.69], [3.83, 2.2, 20.35], [3.89, 13.25, 21.29], [3.7, 2.08, 22.94], [4.01, 13.19, 23.57], [5.83, 1.14, 24.4], [1.92, 3.33, 7.07], [3.84, 4.43, 7.88], [1.92, 5.54, 8.67], [3.84, 4.43, 10.22], [1.92, 5.54, 11.0], [1.92, 3.32, 11.79], [1.92, 5.54, 13.36], [1.92, 3.32, 14.14], [3.84, 4.43, 14.93], [1.92, 3.32, 16.49], [3.84, 4.43, 17.28], [1.92, 5.54, 18.06], [3.83, 4.44, 19.66], [1.92, 5.55, 20.34], [1.95, 3.34, 21.22], [1.88, 5.55, 22.81], [1.89, 3.34, 23.48], [3.77, 4.41, 24.4], [0.0, 6.65, 7.07], [1.92, 7.75, 7.88], [0.0, 8.86, 8.67], [1.92, 7.75, 10.22], [7.67, 8.86, 11.0], [0.0, 6.64, 11.79], [0.0, 8.86, 13.36], [0.0, 6.65, 14.14], [1.92, 7.75, 14.93], [0.0, 6.65, 16.49], [1.92, 7.75, 17.28], [0.0, 8.86, 18.06], [1.92, 7.78, 19.71], [7.67, 8.88, 20.38], [7.65, 6.65, 21.18], [0.04, 8.9, 22.8], [7.66, 6.64, 23.37], [1.68, 7.71, 24.61], [5.76, 3.33, 7.07], [0.0, 4.43, 7.88], [5.76, 5.54, 8.67], [0.0, 4.43, 10.22], [5.75, 5.54, 11.0], [5.76, 3.32, 11.79], [5.76, 5.54, 13.36], [5.76, 3.32, 14.14], [0.0, 4.43, 14.93], [5.76, 3.32, 16.49], [0.0, 4.43, 17.28], [5.76, 5.54, 18.06], [7.65, 4.43, 19.7], [5.71, 5.54, 20.36], [5.65, 3.33, 21.27], [5.73, 5.56, 22.86], [5.64, 3.31, 23.52], [7.64, 4.34, 24.52], [3.84, 6.65, 7.07], [5.76, 7.75, 7.88], [3.84, 8.86, 8.67], [5.76, 7.75, 10.22], [3.83, 8.86, 11.0], [3.84, 6.64, 11.79], [3.84, 8.86, 13.36], [3.84, 6.65, 14.14], [5.76, 7.75, 14.93], [3.84, 6.65, 16.49], [5.76, 7.75, 17.28], [3.84, 8.86, 18.06], [5.74, 7.76, 19.69], [3.85, 8.86, 20.38], [3.82, 6.65, 21.32], [3.87, 8.76, 23.04], [3.79, 6.57, 23.65], [6.11, 7.75, 24.67], [1.92, 9.97, 7.07], [3.84, 11.08, 7.88], [1.92, 12.19, 8.67], [3.84, 11.08, 10.22], [1.92, 12.18, 11.0], [1.92, 9.97, 11.79], [1.92, 12.19, 13.36], [1.92, 9.97, 14.14], [3.84, 11.08, 14.93], [1.92, 9.97, 16.49], [3.84, 11.08, 17.28], [1.92, 12.19, 18.06], [3.85, 11.07, 19.67], [1.95, 12.19, 20.37], [2.0, 10.02, 21.34], [1.95, 12.34, 22.98], [1.99, 10.0, 23.58], [3.89, 11.08, 24.42], [5.76, 9.97, 7.07], [0.0, 11.08, 7.88], [5.76, 12.19, 8.67], [0.0, 11.08, 10.22], [5.75, 12.18, 11.0], [5.76, 9.97, 11.79], [5.76, 12.19, 13.36], [5.76, 9.97, 14.14], [0.0, 11.08, 14.93], [5.76, 9.97, 16.49], [0.0, 11.08, 17.28], [5.76, 12.19, 18.06], [0.02, 11.06, 19.71], [5.77, 12.16, 20.36], [5.71, 9.94, 21.33], [5.88, 12.14, 22.85], [5.79, 9.93, 23.64], [0.09, 11.1, 24.58], [3.77, 9.83, 50.53], [6.58, 0.96, 49.09], [5.15, 12.04, 49.02], [2.5, 12.04, 48.8], [1.36, 9.83, 48.66], [3.91, 9.82, 46.8], [7.66, 12.04, 46.88], [5.15, 12.04, 44.8], [6.43, 0.96, 44.8], [1.32, 9.82, 44.8], [2.6, 12.04, 44.8], [3.87, 9.82, 42.75], [0.04, 12.04, 42.75], [6.43, 0.96, 40.7], [5.15, 12.04, 40.7], [2.6, 12.04, 40.7], [1.32, 9.82, 40.7], [3.87, 9.82, 38.65], [0.04, 12.04, 38.65], [5.15, 12.04, 36.6], [6.43, 0.96, 36.6], [1.32, 9.82, 36.6], [2.6, 12.04, 36.6], [3.87, 9.82, 34.55], [0.04, 12.04, 34.55], [6.43, 0.96, 32.5], [5.15, 12.04, 32.5], [2.6, 12.04, 32.5], [1.32, 9.82, 32.5], [3.93, 9.82, 30.36], [7.67, 12.03, 30.47], [5.02, 12.06, 28.22], [6.46, 0.97, 28.44], [1.4, 9.82, 28.48], [2.55, 12.04, 28.63], [0.14, 12.09, 26.77], [3.77, 0.97, 50.53], [6.58, 5.39, 49.09], [5.15, 3.18, 49.02], [2.5, 3.18, 48.8], [1.36, 0.97, 48.66], [3.91, 0.96, 46.8], [7.66, 3.18, 46.88], [5.15, 3.18, 44.8], [6.43, 5.39, 44.8], [1.32, 0.96, 44.8], [2.6, 3.18, 44.8], [3.87, 0.96, 42.75], [0.04, 3.18, 42.75], [6.43, 5.39, 40.7], [5.15, 3.18, 40.7], [2.6, 3.18, 40.7], [1.32, 0.96, 40.7], [3.87, 0.96, 38.65], [0.04, 3.18, 38.65], [5.15, 3.18, 36.6], [6.43, 5.39, 36.6], [1.32, 0.96, 36.6], [2.6, 3.18, 36.6], [3.87, 0.96, 34.55], [0.04, 3.18, 34.55], [6.43, 5.39, 32.5], [5.15, 3.18, 32.5], [2.6, 3.18, 32.5], [1.32, 0.96, 32.5], [3.95, 0.98, 30.39], [7.67, 3.21, 30.43], [5.05, 3.19, 28.2], [6.46, 5.39, 28.32], [1.43, 0.97, 28.59], [2.57, 3.19, 28.62], [0.18, 3.04, 26.62], [3.77, 5.4, 50.53], [6.58, 9.82, 49.09], [5.15, 7.61, 49.02], [2.5, 7.61, 48.8], [1.36, 5.4, 48.66], [3.91, 5.39, 46.8], [7.66, 7.61, 46.88], [5.15, 7.61, 44.8], [6.43, 9.82, 44.8], [1.32, 5.39, 44.8], [2.6, 7.61, 44.8], [3.87, 5.39, 42.75], [0.04, 7.61, 42.75], [6.43, 9.82, 40.7], [5.15, 7.61, 40.7], [2.6, 7.61, 40.7], [1.32, 5.39, 40.7], [3.87, 5.39, 38.65], [0.04, 7.61, 38.65], [5.15, 7.61, 36.6], [6.43, 9.82, 36.6], [1.32, 5.39, 36.6], [2.6, 7.61, 36.6], [3.87, 5.39, 34.55], [0.04, 7.61, 34.55], [6.43, 9.82, 32.5], [5.15, 7.61, 32.5], [2.6, 7.61, 32.5], [1.32, 5.39, 32.5], [3.92, 5.4, 30.36], [7.66, 7.59, 30.42], [5.0, 7.57, 28.18], [6.43, 9.83, 28.27], [1.39, 5.39, 28.42], [2.54, 7.61, 28.66], [0.09, 7.65, 26.62]], "relaxed_positions_A": [[0.0, 0.0, 7.07], [1.92, 1.11, 7.88], [0.0, 2.22, 8.67], [1.92, 1.11, 10.22], [7.67, 2.21, 11.0], [0.0, 13.29, 11.79], [0.0, 2.22, 13.36], [0.0, 0.0, 14.14], [1.92, 1.11, 14.93], [0.0, 0.0, 16.49], [1.92, 1.11, 17.28], [0.0, 2.22, 18.06], [1.93, 1.1, 19.62], [7.67, 2.24, 20.36], [-0.01, 0.01, 21.12], [7.68, 2.27, 22.64], [7.66, 0.08, 23.37], [1.8, 1.15, 24.32], [3.84, 0.0, 7.07], [5.76, 1.11, 7.88], [3.84, 2.22, 8.67], [5.76, 1.11, 10.22], [3.83, 2.21, 11.0], [3.84, 13.29, 11.79], [3.84, 2.22, 13.36], [3.84, 0.0, 14.14], [5.76, 1.11, 14.93], [3.84, 0.0, 16.49], [5.76, 1.11, 17.28], [3.84, 2.22, 18.06], [5.75, 1.1, 19.62], [3.84, 2.19, 20.39], [3.85, 13.27, 21.22], [3.81, 2.16, 22.72], [3.83, 13.29, 23.65], [5.81, 1.14, 24.2], [1.92, 3.33, 7.07], [3.84, 4.43, 7.88], [1.92, 5.54, 8.67], [3.84, 4.43, 10.22], [1.92, 5.54, 11.0], [1.92, 3.32, 11.79], [1.92, 5.54, 13.36], [1.92, 3.32, 14.14], [3.84, 4.43, 14.93], [1.92, 3.32, 16.49], [3.84, 4.43, 17.28], [1.92, 5.54, 18.06], [3.84, 4.44, 19.61], [1.95, 5.55, 20.39], [1.94, 3.34, 21.15], [1.91, 5.56, 22.75], [1.98, 3.31, 23.45], [3.83, 4.4, 24.19], [0.0, 6.65, 7.07], [1.92, 7.75, 7.88], [0.0, 8.86, 8.67], [1.92, 7.75, 10.22], [7.67, 8.86, 11.0], [0.0, 6.64, 11.79], [0.0, 8.86, 13.36], [0.0, 6.65, 14.14], [1.92, 7.75, 14.93], [0.0, 6.65, 16.49], [1.92, 7.75, 17.28], [0.0, 8.86, 18.06], [1.93, 7.77, 19.63], [7.67, 8.88, 20.41], [7.67, 6.65, 21.14], [0.0, 8.9, 22.74], [7.67, 6.59, 23.37], [1.69, 7.73, 24.45], [5.76, 3.33, 7.07], [0.0, 4.43, 7.88], [5.76, 5.54, 8.67], [0.0, 4.43, 10.22], [5.75, 5.54, 11.0], [5.76, 3.32, 11.79], [5.76, 5.54, 13.36], [5.76, 3.32, 14.14], [0.0, 4.43, 14.93], [5.76, 3.32, 16.49], [0.0, 4.43, 17.28], [5.76, 5.54, 18.06], [7.67, 4.44, 19.62], [5.73, 5.54, 20.4], [5.73, 3.33, 21.17], [5.77, 5.54, 22.75], [5.7, 3.31, 23.48], [7.71, 4.31, 24.36], [3.84, 6.65, 7.07], [5.76, 7.75, 7.88], [3.84, 8.86, 8.67], [5.76, 7.75, 10.22], [3.83, 8.86, 11.0], [3.84, 6.64, 11.79], [3.84, 8.86, 13.36], [3.84, 6.65, 14.14], [5.76, 7.75, 14.93], [3.84, 6.65, 16.49], [5.76, 7.75, 17.28], [3.84, 8.86, 18.06], [5.75, 7.76, 19.63], [3.84, 8.83, 20.45], [3.84, 6.64, 21.24], [3.84, 8.75, 22.89], [3.85, 6.62, 23.77], [5.96, 7.71, 24.42], [1.92, 9.97, 7.07], [3.84, 11.08, 7.88], [1.92, 12.19, 8.67], [3.84, 11.08, 10.22], [1.92, 12.18, 11.0], [1.92, 9.97, 11.79], [1.92, 12.19, 13.36], [1.92, 9.97, 14.14], [3.84, 11.08, 14.93], [1.92, 9.97, 16.49], [3.84, 11.08, 17.28], [1.92, 12.19, 18.06], [3.84, 11.06, 19.63], [1.94, 12.18, 20.41], [1.96, 9.96, 21.24], [1.89, 12.21, 22.74], [1.95, 9.97, 23.56], [3.83, 11.08, 24.21], [5.76, 9.97, 7.07], [0.0, 11.08, 7.88], [5.76, 12.19, 8.67], [0.0, 11.08, 10.22], [5.75, 12.18, 11.0], [5.76, 9.97, 11.79], [5.76, 12.19, 13.36], [5.76, 9.97, 14.14], [0.0, 11.08, 14.93], [5.76, 9.97, 16.49], [0.0, 11.08, 17.28], [5.76, 12.19, 18.06], [-0.0, 11.06, 19.64], [5.74, 12.16, 20.42], [5.72, 9.94, 21.26], [5.8, 12.16, 22.76], [5.74, 9.96, 23.65], [0.05, 11.17, 24.38], [3.79, 9.85, 50.37], [6.59, 0.98, 48.94], [5.16, 12.06, 48.87], [2.51, 12.06, 48.64], [1.37, 9.84, 48.51], [3.92, 9.84, 46.65], [7.67, 12.06, 46.72], [5.17, 12.06, 44.64], [6.45, 0.98, 44.64], [1.33, 9.84, 44.64], [2.61, 12.06, 44.64], [3.89, 9.84, 42.59], [0.05, 12.06, 42.59], [6.45, 0.98, 40.54], [5.17, 12.06, 40.54], [2.61, 12.06, 40.54], [1.33, 9.84, 40.54], [3.89, 9.84, 38.49], [0.05, 12.06, 38.49], [5.17, 12.06, 36.45], [6.45, 0.98, 36.45], [1.33, 9.84, 36.45], [2.61, 12.06, 36.45], [3.89, 9.84, 34.4], [0.05, 12.06, 34.4], [6.45, 0.98, 32.35], [5.17, 12.06, 32.35], [2.61, 12.06, 32.35], [1.33, 9.84, 32.35], [3.94, 9.84, 30.25], [7.69, 12.06, 30.36], [5.02, 12.07, 28.05], [6.44, 0.98, 28.16], [1.44, 9.83, 28.34], [2.57, 12.05, 28.42], [0.14, 12.05, 26.69], [3.79, 0.98, 50.37], [6.59, 5.41, 48.94], [5.16, 3.2, 48.87], [2.51, 3.2, 48.64], [1.37, 0.98, 48.51], [3.92, 0.98, 46.65], [7.67, 3.19, 46.72], [5.17, 3.2, 44.64], [6.45, 5.41, 44.64], [1.33, 0.98, 44.64], [2.61, 3.2, 44.64], [3.89, 0.98, 42.59], [0.05, 3.2, 42.59], [6.45, 5.41, 40.54], [5.17, 3.2, 40.54], [2.61, 3.2, 40.54], [1.33, 0.98, 40.54], [3.89, 0.98, 38.49], [0.05, 3.2, 38.49], [5.17, 3.2, 36.45], [6.45, 5.41, 36.45], [1.33, 0.98, 36.45], [2.61, 3.2, 36.45], [3.89, 0.98, 34.4], [0.05, 3.2, 34.4], [6.45, 5.41, 32.35], [5.17, 3.2, 32.35], [2.61, 3.2, 32.35], [1.33, 0.98, 32.35], [3.95, 0.99, 30.25], [7.69, 3.2, 30.34], [5.03, 3.19, 28.03], [6.44, 5.42, 28.09], [1.44, 0.99, 28.38], [2.56, 3.21, 28.37], [0.12, 3.19, 26.63], [3.79, 5.42, 50.37], [6.59, 9.84, 48.94], [5.16, 7.63, 48.87], [2.51, 7.63, 48.64], [1.37, 5.41, 48.51], [3.92, 5.41, 46.65], [7.67, 7.63, 46.72], [5.17, 7.63, 44.64], [6.45, 9.84, 44.64], [1.33, 5.41, 44.64], [2.61, 7.63, 44.64], [3.89, 5.41, 42.59], [0.05, 7.63, 42.59], [6.45, 9.84, 40.54], [5.17, 7.63, 40.54], [2.61, 7.63, 40.54], [1.33, 5.41, 40.54], [3.89, 5.41, 38.49], [0.05, 7.63, 38.49], [5.17, 7.63, 36.45], [6.45, 9.84, 36.45], [1.33, 5.41, 36.45], [2.61, 7.63, 36.45], [3.89, 5.41, 34.4], [0.05, 7.63, 34.4], [6.45, 9.84, 32.35], [5.17, 7.63, 32.35], [2.61, 7.63, 32.35], [1.33, 5.41, 32.35], [3.93, 5.41, 30.24], [7.69, 7.62, 30.33], [5.02, 7.61, 28.04], [6.42, 9.84, 28.07], [1.42, 5.42, 28.3], [2.57, 7.62, 28.39], [0.13, 7.67, 26.58]], "largest_force_eV_per_A": 0.045}, "notes_on_the_results": {"warnings": ["Alone, the slab of SrAgP has states deep in its gap, as a face that isn't fully reconstructed does. Its bare levels, the dipole and the work may therefore be far from a real surface's, and so may the line-up where the crystals hardly bond.", "In r²SCAN's narrower gaps the two crystals' bands overlap, so charge that passes between them may make the offsets too small."]}, "run_times": ["structure search with the learned potential PET-MAD and D3 (252 atoms): 458 s on 16 vCPUs (AMD EPYC).", "r²SCAN+rVV10 potentials and edges of a bulk crystal in our DFT code, 2 runs (3 to 6 atoms): 4 to 9 s each on 16 vCPUs (AMD EPYC, Intel Xeon).", "HSE06 band edges of a bulk crystal in our DFT code, 2 runs (3 to 6 atoms): 5 to 20 s each on 16 vCPUs (Intel Xeon).", "r²SCAN+rVV10 relaxation of a slab in our DFT code, 5 runs (108 to 252 atoms): 109 to 2,729 s each on 16 vCPUs (AMD EPYC, Intel Xeon).", "r²SCAN+rVV10 single point of a slab in our DFT code (252 atoms): 983 s on 60 vCPUs (AMD EPYC).", "r²SCAN+rVV10 single point of a slab in our DFT code, 2 runs (108 to 144 atoms): 107 to 161 s each on 16 vCPUs (AMD EPYC, Intel Xeon).", "r²SCAN+rVV10 single point of a slab in our DFT code (108 atoms): 604 s on 16 vCPUs (AMD EPYC).", "r²SCAN+rVV10 single point of a slab in our DFT code (252 atoms): 347 s on 60 vCPUs (AMD EPYC)."]}